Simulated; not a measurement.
{"property": "segregation of a dopant, solute or vacancy to a planar fault", "host": "AlAs", "host_structure": "zinc-blende", "fault": "antiphase boundary on (1 1 0)", "guest": "Zn on a site of Al, at a charge of −1", "series": ["Guests on sites of Al at the antiphase boundary on (1 1 0) in zinc-blende AlAs"], "definition": "A segregation energy is that of the cell with the guest at a site, less that with it at the reference, 9.1 Å from the fault's middle. A negative one means that the fault binds the guest. The two elements change places across the boundary, so that as built like atoms bond, as many of each. As the clean fault relaxed, its two sides moved 0.4 Å sideways from the ideal structure's. The cell has a uniform background of opposite charge, and no free carriers. The record is for this charge alone, which needn't be the stable one.", "method": "r²SCAN in our DFT code, with plane waves and PAW, in a fixed periodic cell of 216 sites, in which the faults lie 18 Å apart and the guest 11.4 Å from its images. The learned potential PET-MAD, which knows no charge, relaxed 20 starts, with the guest or its neighbours pushed off each site. r²SCAN relaxed every atom, from each ideal site, shaken and without symmetry. The plane waves faded out smoothly about a cutoff of 390 eV, with Gaussian smearing of 0.01 eV, and energies are taken to zero width. The k-mesh was 2×2×1, shifted off Γ. Our DFT code's search for lower electronic states ran on each final structure, and included magnetic ones. HSE06 and PBEsol repeated the main sites as single points on r²SCAN's structures, at 300 and 300 eV. The structures were scaled by 0.999 for PBEsol, which brings the pure host to that functional's own volume. As one of a random few per cent, r²SCAN's single points were repeated in VASP 6.6.1, at 520 eV and from our DFT code's moments. There is no spin–orbit coupling, and no vibration or temperature. Neighbours are listed out to 3.00 Å, or to 1.22 times the nearest one's distance if that is more.", "known_errors": "No segregation energy has been checked against a measurement. Wider or longer cells moved ten guests' energies by 0.003 eV (3%) on average, and at most by 0.019. A search with about three times the starts, and harder shakes, changed one of 32 cases drawn at random by over 0.01 eV: an interstitial H, by 0.08. None of those guests had a lone pair.", "doubts": ["Some of these results are doubtful; see the notes after them."], "segregation_energy_on_the_site_nearest_the_fault's_middle_eV": {"r2SCAN": 0.06, "HSE06": 0.114, "PBEsol": 0.03, "r2SCAN in VASP": 0.059}, "agreement": "The methods agree on the sign. They span 0.084, or 128% of their mean size.", "lowest_site_near_the_fault": {"height_ang": -3.05, "segregation_energy_eV": {"r2SCAN": -0.059, "HSE06": -0.064, "PBEsol": -0.057, "r2SCAN in VASP": -0.06}}, "sites": [{"height_ang": -0.99, "segregation_energy_eV": {"r2SCAN": 0.06, "HSE06": 0.114, "PBEsol": 0.03, "r2SCAN in VASP": 0.059}, "r2SCAN": {"without_the_guest": {"neighbours_ang": "1 As at 2.462, 2 As at 2.484, 1 Al at 2.539"}, "neighbours_ang": "1 Al at 2.405, 1 As at 2.461, 2 As at 2.469", "move_off_the_site_ang": 0.06, "gap_on_a_mesh_that_misses_the_band_edges_eV": 1.01}}, {"height_ang": -3.05, "segregation_energy_eV": {"r2SCAN": -0.059, "HSE06": -0.064, "PBEsol": -0.057, "r2SCAN in VASP": -0.06}, "r2SCAN": {"without_the_guest": {"neighbours_ang": "2 As at 2.451, 1 As at 2.470, 1 As at 2.492"}, "neighbours_ang": "2 As at 2.443, 1 As at 2.469, 1 As at 2.476", "move_off_the_site_ang": 0.01, "gap_on_a_mesh_that_misses_the_band_edges_eV": 1.21}}, {"height_ang": -5.09, "segregation_energy_eV": {"r2SCAN": 0.014}, "r2SCAN": {"without_the_guest": {"neighbours_ang": "1 As at 2.444, 3 As at 2.457"}, "neighbours_ang": "2 As at 2.444, 2 As at 2.447", "move_off_the_site_ang": 0.01, "gap_on_a_mesh_that_misses_the_band_edges_eV": 1.3}}, {"height_ang": -7.07, "segregation_energy_eV": {"r2SCAN": -0.03}, "r2SCAN": {"without_the_guest": {"neighbours_ang": "2 As at 2.458, 2 As at 2.467"}, "neighbours_ang": "2 As at 2.450, 1 As at 2.463, 1 As at 2.468", "move_off_the_site_ang": 0.0, "gap_on_a_mesh_that_misses_the_band_edges_eV": 1.42}}, {"height_ang": 9.09, "role": "the reference", "stands_at_eV": 0.0, "r2SCAN": {"without_the_guest": {"neighbours_ang": "2 As at 2.453, 2 As at 2.460"}, "neighbours_ang": "4 As at 2.450", "move_off_the_site_ang": 0.01, "gap_on_a_mesh_that_misses_the_band_edges_eV": 1.49}}], "clean_fault_r2SCAN": {"energy_mJ_per_m2": 978, "expansion_along_the_normal_ang": 0.1, "volume_for_each_site_ang3": 23.02}, "perfect_crystal_r2SCAN": {"space_group": "F-43m (216)", "unstrained_cell_to_which_the_indices_refer": {"a_ang": 5.679, "b_ang": 5.679, "c_ang": 5.679, "alpha": 90.0, "beta": 90.0, "gamma": 90.0}, "bulk_modulus_at_fixed_shape_and_sites_GPa": 76, "unstrained_gap_eV": 1.81}, "structures_r2SCAN": {"about": "The atoms are those nearest the guest, in Å from it, with z along the fault's normal.", "cell_ang": [[0.0, 11.358, 0.0], [-12.047, 0.0, 0.0], [0.0, 0.0, 36.341]], "at_a_height_of_-0.99_ang": ["Zn 0.000 0.000 0.000", "Al 0.000 -1.507 1.874", "As 0.001 -1.229 -2.132", "As 1.971 1.481 -0.129", "As -1.971 1.482 -0.129", "Al -1.978 -2.626 -2.098", "Al 1.979 -2.626 -2.098", "As -2.014 2.676 2.018", "As 2.015 2.676 2.018", "Al 3.987 0.074 -0.043", "Al -3.987 0.074 -0.043", "As 0.000 -0.274 4.032", "Al 0.001 0.155 -4.111", "As 1.998 -3.003 2.035", "As -1.998 -3.003 2.035", "Al 2.014 3.024 -2.054", "Al -2.014 3.024 -2.054"], "at_the_reference": ["Zn 0.000 0.000 0.000", "As 0.000 1.424 -1.993", "As 0.000 1.424 1.993", "As 1.999 -1.416 0.000", "As -1.999 -1.416 0.000", "Al 0.000 0.026 -3.971", "Al 0.000 0.026 3.971", "Al 3.993 -0.028 0.000", "Al -3.993 -0.027 0.000", "Al 2.015 -2.830 -1.982", "Al 2.016 -2.830 1.982", "Al -2.015 -2.830 -1.982", "Al -2.015 -2.830 1.982", "Al 1.981 2.830 -2.019", "Al 1.981 2.830 2.019", "Al -1.981 2.830 -2.019", "Al -1.981 2.830 2.019"]}, "notes_on_the_results": {"doubts": ["The two farthest sites differ by 0.030 eV, or 50% of the largest energy near the fault, so the reference is that uncertain."]}, "run_times": ["r²SCAN relaxation of the perfect crystal, in our DFT code (2 atoms): 7 s on 8 vCPUs (AMD EPYC).", "a search of a boundary's structures on the learned potential PET-MAD (36 atoms): 32 s on 16 vCPUs (AMD EPYC).", "r²SCAN relaxation of a fault, with single points of it and of the perfect crystal, in our DFT code (36 atoms): 266 s on 16 vCPUs (AMD EPYC).", "a search of a guest's sites and forms on the learned potential PET-MAD (216 atoms): 98 s on 16 vCPUs (AMD EPYC).", "r²SCAN runs of the wide cell without a guest, in our DFT code, 2 runs (216 atoms): 44 to 139 s each on 16 vCPUs (AMD EPYC, AMD EPYC 9755).", "r²SCAN relaxation and single point of a guest at one site, in our DFT code, 5 runs (216 atoms): 322 to 790 s each on 16 vCPUs (AMD EPYC, AMD EPYC 9R45, Intel Xeon).", "HSE06 single points on r²SCAN's structures, in our DFT code (216 atoms): 4,265 s on 32 vCPUs (Intel Xeon).", "PBEsol search for the perfect crystal's volume, in our DFT code (2 atoms): 4 s on 8 vCPUs (AMD EPYC).", "PBEsol single points on r²SCAN's structures, in our DFT code, 3 runs (216 atoms): 199 to 519 s each on 16 vCPUs (AMD EPYC 9755, Intel Xeon 6975P-C)."]}